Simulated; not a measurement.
{"formula": "Gd5As2O10F", "space_group": "P1", "property": "magnetic ground state among collinear orders", "method": {"name": "r²SCAN", "program": "dft", "known_error": "On compounds whose moments are Gd's in our tests, it told rightly whether a magnet has a net moment or is an antiferromagnet in 74 of 88, and gave a net moment to 14 of the 68 antiferromagnets. Its competing phases and elements may have used any of our builds. Put on one zero, their energies agreed within 0.13 meV per atom in nine of ten, but about one magnetic run in fifty ended in another state."}, "notes": ["The moments are spins alone, and a site's is that within a sphere whose radius is about 0.4 of its atom's shortest bond.", "A label such as Gd1 counts that element's sites, in the structure's order.", "The gap in r²SCAN is typically 20 to 30% too narrow, by our tests."], "caution": "Some of these results are doubtful; see the notes after them.", "values": {"magnetic_order": "antiferromagnetic", "kind_of_order_is_decided_in_this_method": true, "net_moment_μB_per_formula_unit": 0.0, "site_moments_μB": {"Gd1": [6.85, -6.85], "Gd2": [6.83, -6.83], "Gd3": [6.82, -6.82], "Gd4": [6.87, -6.87], "Gd5": [6.86, -6.86]}, "list_of_orders": [{"order": "the ground state's order (spins opposed in all of the Gd1–Gd3 pairs at 3.57 Å, all of the Gd3–Gd4 pairs at 3.63 Å, all of the Gd3–Gd5 pairs at 3.64 Å, all of the Gd2–Gd5 pairs at 3.66 Å and all of the Gd1–Gd2 pairs at 3.74 Å)", "energy_meV_per_magnetic_atom": -3.4}, {"order": "spins opposed in all of the Gd1–Gd3 pairs at 3.57 Å, all of the Gd3–Gd4 pairs at 3.63 Å, all of the Gd3–Gd5 pairs at 3.64 Å, all of the Gd2–Gd5 pairs at 3.66 Å and none of the Gd1–Gd2 pairs at 3.74 Å", "energy_meV_per_magnetic_atom": -3.2}, {"order": "spins opposed in all of the Gd1–Gd3 pairs at 3.57 Å, all of the Gd3–Gd4 pairs at 3.63 Å, none of the Gd3–Gd5 pairs at 3.64 Å, all of the Gd2–Gd5 pairs at 3.66 Å and all of the Gd1–Gd2 pairs at 3.74 Å", "energy_meV_per_magnetic_atom": -3.0}, {"order": "parallel spins", "energy_meV_per_magnetic_atom": 0}]}, "structure": {"cell": {"a": 5.618, "b": 6.461, "c": 8.921, "alpha": 111.41, "beta": 91.09, "gamma": 114.12}, "sites": [["Gd", "1a", 0, 0, 0], ["Gd", "1a", 0.0186, 0.9747, 0.5749], ["Gd", "1a", 0.2643, 0.4608, 0.4115], ["Gd", "1a", 0.5121, 0.9754, 0.2873], ["Gd", "1a", 0.7685, 0.4798, 0.1593], ["As", "1a", 0.3146, 0.5704, 0.8968], ["As", "1a", 0.732, 0.402, 0.6857], ["O", "1a", 0.1366, 0.6877, 0.0429], ["O", "1a", 0.1461, 0.7423, 0.3776], ["O", "1a", 0.1924, 0.2557, 0.8648], ["O", "1a", 0.3757, 0.2196, 0.1994], ["O", "1a", 0.433, 0.2651, 0.535], ["O", "1a", 0.6113, 0.7007, 0.0469], ["O", "1a", 0.6507, 0.7416, 0.3815], ["O", "1a", 0.8805, 0.7148, 0.7069], ["O", "1a", 0.8949, 0.2222, 0.2242], ["O", "1a", 0.9052, 0.2731, 0.5437], ["F", "1a", 0.6787, 0.1109, 0.9269]], "relaxed_in": "r²SCAN", "starting_structure": "a guess, made by putting other elements into another crystal's structure, and relaxing or resizing it with learned potentials"}, "ground_state": {"method": "r²SCAN", "program": "dft", "energy_above_hull_meV_per_atom": 0}, "notes_on_the_results": {"notes": ["By their coarse meshes of k-points, the list's energies can be several meV off.", "Spins are opposed in all of the Gd1–Gd3 pairs at 3.57 Å and in all of the Gd4–Gd5 pairs at 3.60 Å.", "This is the lowest state found from 40 collinear starts. The list's distances and energies, per Gd, are from rougher runs with fewer k-points, on the structure relaxed from parallel spins. With the full k-points, and relaxed only where that promised a gain, this state lies 3.4 meV per Gd below parallel spins. Relaxing this order promised next to no gain, so its structure is the one to which the parallel start relaxed. The list leaves out further states, from −2.9 up."]}}